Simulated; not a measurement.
{"film": "amorphous In–Ga–Zn oxide (In:Ga:Zn = 1:3:6)", "defect": "an oxygen vacancy", "series": "Oxygen vacancies in amorphous In–Ga–Zn oxide (In:Ga:Zn = 1:3:6), from site to site", "method": "Plane-wave PAW DFT in our DFT code, at the one k-point (¼, ¼, ¼) and at the film's own fixed lattice. r²SCAN found the structures, with the middle of a smooth cutoff at 330 eV in the searches and then at 540 eV. HSE06, DD-PBE0 and HISS are single points at those structures, at 510 eV. DD-PBE0 has 1/ε∞ = 0.288 of exact exchange, by the film's calculated ε∞, and HISS is a double range-separated hybrid. An even number of electrons was relaxed without spin, and then tested for a lower magnetic state in r²SCAN, but in the hybrids only at saddles with a narrow gap. \"HSE06, relaxed\" is no single point, but has each structure converged again in HSE06. At each charge DFT relaxed starting structures about the site, and for a full shell that stayed there a learned potential proposed more. The lowest form at the site was taken, which needn't be the lowest in the cell. Where hops were searched, it then settled, step by step, into any lower minimum that it reaches with its electrons kept, either over less than 0.2 eV or, if that minimum is no hop away, by a way no higher than its lowest hop. Values are for the settled form unless they say otherwise. A vacancy lies at that O site of the perfect film which is left over when all O are matched to those by the least movement, so it can move while trapped electrons stay on some of the same metals. An ionised one often settles at another site, and its main level then includes that move. Annealing, which wasn't done, would let an ionised one find lower sites and the glass close up further about it, and so raise its levels. A hop moves an O or H by over 1.5 Å to another site, or changes what an H is bonded to. It keeps any trapped electrons at every minimum and saddle on its way, and in r²SCAN has a barrier back of at least 0.15 eV. Its barrier is r²SCAN's highest saddle over the start, with no zero-point energy or correction for images. Where it has several, those within 0.1 eV of that one were tested too, and some lower ones, as where its prefactor is large. Its rate adds the waiting time over any of them that lengthens the wait by a quarter or more in some method. An untested one may still be the slowest. A rate is along that one way, and counts no time in any minimum but the start. A hop's end may fall further. A single hop may be undone, so these aren't the activation energies of diffusion. Climbing-image nudged elastic bands (NEBs) ran towards the likeliest neighbouring minima. A saddle was sought at each hump, and any that converged was relaxed down both sides, until saddles, or NEBs with no hump, joined the two ends, or a few rounds had run. The lowest hops found are given, with each sort of end in turn. Rates are from harmonic transition-state theory with quantum modes and no thermal expansion, times Skodje and Truhlar's tunnelling factor for a parabolic barrier. A prefactor is one saddle's rate divided by exp(−barrier/kT), so it includes the zero-point energy, which the barrier leaves out. Every method's rate has r²SCAN's prefactor, in which any other mode within 15 cm⁻¹ of zero counts as 15. The modes are the whole cell's, at the lower cutoff. Structures and charges are r²SCAN's. In, Ga and Zn count as bonded to O within 2.65, 2.35 and 2.5 Å, and to H within 2.45, 2.2 and 2.25. A bond to O is broken or made if it passes that by 0.15 Å on both sides. Coordinates are in Å from the O, the vacant site, the H or the middle of two H.", "film's_making": "The film is modelled by 8 cubic, periodic and stoichiometric cells of 154 atoms, with no surface and no hydrogen of their own. A learned potential cooled each from a melt, at 10 K/ps from 1,900 to 700 K, at no pressure. r²SCAN relaxed the cells to zero pressure, though a cube keeps a shear stress of about 1 GPa, and aged them: it put a vacancy (neutral, and +2) or a proton at each O, or a hydride beside each metal atom, relaxed, undid that and relaxed again, and kept any form that was over 0.04 eV lower with no O–O or metal–metal bond. A wider search can still find lower ones. A sputtered or ALD film isn't made so, and its structure may differ.", "known_errors": "At 34 sites r²SCAN's search was repeated with twice the effort and another seed. Of their 50 lowest barriers, 37 stayed within 0.05 eV. The rest moved by a median of 24%, and three several-fold, mostly as the defect began in another form. At the full cutoff and with opposite finite differences, 12 hops' r²SCAN prefactors moved by 0.08 of a decade (root mean square; 20%), but the harmonic approximation itself wasn't tested. Converged again in cells eight times as large, in r²SCAN at the lower cutoff, 61 barriers moved by 0.10 eV (root mean square; 12% of their mean), and most where the defect rearranges the film widely. Nine more had saddles whose filled level lay over r²SCAN's conduction edge or within 0.3 eV of it, and at least four of those ionised. Even with their electrons kept at the defect, the nine fell by 25% on average (17% in HSE06 at those structures), and two by over 75%. At the same structures, 31 r²SCAN barriers differed in VASP by 0.05 eV (root mean square; 6%). Against the RPA at the same structures, 36 barriers of defects with H were on average 12% lower in r²SCAN, and 7 to 8% in HSE06 and DD-PBE0, while HISS's scattered by 12%. For 24 of bare vacancies, the root mean square difference was 5% in HSE06 and DD-PBE0, 10% in r²SCAN and 14% in HISS. ", "lab_check": "We found no measured barrier or rate that is known to be this defect's, so these values are unchecked. Models of films' anneals and transistors' drift that were built on like calculations have missed their tests against measurements.", "cell": {"atoms": "In7 Ga21 Zn42 O84", "side_Å": 12.38, "film's_density_g/cm³": 5.44}, "site": "cell 2, site 146 (GaZn2), an O that was chosen at random, apart from its cell's others", "charges": [{"charge": "+2", "start": {"vacant_O_site_in_the_perfect_film,_which_isn't_the_chosen_one": {"its_metals_(and_how_many_O_each_has)": "Ga at 1.88 Å (4 O), Zn at 2.03 Å (4 O), Zn at 2.09 Å (4 O), Zn at 2.16 Å (5 O)", "Bader_charge_e": -1.31, "electron's_potential_energy_over_the_mean_at_O_eV": 0.0}}, "search": "21 relaxations at neighbouring places, 50 NEBs and 44 saddles", "hops": [{"hop": "the vacancy moves", "saddles_on_the_way": 4, "at_the_highest": "a rearrangement on the way", "film's_change": {"furthest_move": "O by 2.79 Å", "move_over_0.5_Å": "11 O, 4 Zn and 3 Ga", "bonds_broken": "2 In–O, 3 Ga–O and 9 Zn–O", "bonds_made": "4 Ga–O and 11 Zn–O"}, "saddle": {"its_unstable_mode_moves_most": "Ga", "moving_O's_metals": "Ga at 1.84 Å (5 O), Zn at 1.94 Å (4 O), Zn at 2.00 Å (4 O)", "atoms_within_3.5_Å_of_the_moving_O_xyz": "O 0.00 0.00 0.00; Ga 0.49 -0.01 1.77; Zn -1.78 0.70 -0.30; Zn 1.51 -1.10 -0.72; O 1.54 -1.70 1.24; O -0.18 1.79 2.33; O -1.52 1.56 -2.01; Zn 0.33 -3.17 0.78; O 0.61 -2.43 -2.23; O -3.34 -0.62 -0.19; Zn -1.38 -2.33 -2.06; O -0.59 -0.70 3.29; O -2.29 2.54 0.38; O 2.04 0.30 2.78", "imaginary_wavenumber_cm⁻¹": 88}, "end": {"metals_about_the_emptied_site": "In2GaZn"}, "end_over_the_start_eV": {"r²SCAN": 0.97, "HSE06": 0.95, "DD-PBE0": 0.96, "HISS": 1.07}, "barrier_eV": {"r²SCAN": 1.59, "HSE06": 1.62, "DD-PBE0": 1.66, "HISS": 1.89}, "barrier's_range_across_methods": {"eV": 0.3, "percent_of_their_mean": 18}, "zero-point_change_eV": -0.05, "other_saddles_that_slow_it": [{"over_r²SCAN's_highest_eV": {"r²SCAN": -0.02, "HSE06": 0.01, "DD-PBE0": 0.01, "HISS": 0.0}, "imaginary_wavenumber_cm⁻¹": 69, "zero-point_change_eV": -0.05, "prefactor_THz": {"100 °C": 46.0, "250 °C": 37.0, "400 °C": 33.0}}], "rates": {"100 °C": {"prefactor_THz": 14.0, "log10_of_the_rate_per_second": {"r²SCAN": -8.4, "HSE06": -8.9, "DD-PBE0": -9.5, "HISS": -12.5}, "range_in_decades": 4.1}, "250 °C": {"prefactor_THz": 11.0, "log10_of_the_rate_per_second": {"r²SCAN": -2.4, "HSE06": -2.7, "DD-PBE0": -3.1, "HISS": -5.3}, "range_in_decades": 2.9}, "400 °C": {"prefactor_THz": 9.7, "log10_of_the_rate_per_second": {"r²SCAN": 1.0, "HSE06": 0.7, "DD-PBE0": 0.4, "HISS": -1.3}, "range_in_decades": 2.3}}, "notes": ["Its rates count the other saddle given too, while the barrier and the prefactor beside them are those of r²SCAN's highest alone. A height over it is from single points at both saddles, as the search left them, with spin tested only at a narrow gap."]}, {"hop": "the vacancy moves", "saddles_on_the_way": 2, "at_the_highest": "a rearrangement on the way", "film's_change": {"furthest_move": "O by 2.04 Å", "move_over_0.5_Å": "8 O, 4 Zn and 3 Ga", "bonds_broken": "2 Ga–O and 7 Zn–O", "bonds_made": "3 Ga–O and 8 Zn–O"}, "saddle": {"its_unstable_mode_moves_most": "Ga", "moving_O's_metals": "Ga at 1.85 Å (4 O), Zn at 2.03 Å (4 O), Zn at 2.13 Å (5 O)", "atoms_within_3.5_Å_of_the_moving_O_xyz": "O 0.00 0.00 0.00; Ga 0.26 0.29 -1.81; Zn -1.02 -1.28 1.20; Zn -1.71 1.26 0.14; Ga 1.37 0.40 1.99; O -0.53 1.95 -1.88; O -2.30 0.07 1.58; O 0.06 -0.59 2.77; O 2.08 0.11 -2.01; O 2.69 -0.61 1.33; O -0.50 -3.07 0.85; Zn -0.17 -3.06 -1.11; In 3.12 -0.98 -0.63; O 1.75 -2.81 -0.61; O -1.39 3.11 0.57; O 1.80 2.88 -0.80", "imaginary_wavenumber_cm⁻¹": 106}, "end": {"metals_about_the_emptied_site": "GaZn2"}, "end_over_the_start_eV": {"r²SCAN": 0.37, "HSE06": 0.4, "DD-PBE0": 0.44, "HISS": 0.67}, "barrier_eV": {"r²SCAN": 1.89, "HSE06": 2.04, "DD-PBE0": 2.13, "HISS": 2.5}, "barrier's_range_across_methods": {"eV": 0.61, "percent_of_their_mean": 29}, "zero-point_change_eV": -0.11, "rates": {"100 °C": {"prefactor_THz": 190.0, "log10_of_the_rate_per_second": {"r²SCAN": -11.2, "HSE06": -13.3, "DD-PBE0": -14.5, "HISS": -19.5}, "range_in_decades": 8.3}, "250 °C": {"prefactor_THz": 120.0, "log10_of_the_rate_per_second": {"r²SCAN": -4.1, "HSE06": -5.6, "DD-PBE0": -6.4, "HISS": -10.0}, "range_in_decades": 5.9}, "400 °C": {"prefactor_THz": 98.0, "log10_of_the_rate_per_second": {"r²SCAN": -0.1, "HSE06": -1.3, "DD-PBE0": -2.0, "HISS": -4.7}, "range_in_decades": 4.6}}}, {"hop": "the vacancy moves", "saddles_on_the_way": 3, "film's_change": {"furthest_move": "O by 2.51 Å", "move_over_0.5_Å": "10 O, 5 Zn and 3 Ga", "bonds_broken": "2 Ga–O and 11 Zn–O", "bonds_made": "3 Ga–O and 12 Zn–O"}, "saddle": {"its_unstable_mode_moves_most": "O", "moving_O's_metals": "Zn at 1.87 Å (4 O), Ga at 1.88 Å (4 O)", "atoms_within_3.5_Å_of_the_moving_O_xyz": "O 0.00 0.00 0.00; Zn -0.64 1.76 0.01; Ga -0.55 -1.60 -0.82; Zn -1.96 -0.83 1.40; O -0.57 -2.36 0.96; Zn 1.27 -2.00 1.23; O 2.61 -0.55 1.02; O -1.75 -1.17 -2.08; O 0.98 -2.47 -1.35; O -2.38 1.23 1.40; Ga 2.97 -0.20 -0.71; O -0.81 2.18 -2.07; Zn -1.28 0.40 -3.11", "imaginary_wavenumber_cm⁻¹": 146}, "end": {"metals_about_the_emptied_site": "GaZn2"}, "end_over_the_start_eV": {"r²SCAN": 1.89, "HSE06": 2.04, "DD-PBE0": 2.1, "HISS": 2.34}, "barrier_eV": {"r²SCAN": 2.14, "HSE06": 2.28, "DD-PBE0": 2.35, "HISS": 2.61}, "barrier's_range_across_methods": {"eV": 0.47, "percent_of_their_mean": 20}, "zero-point_change_eV": -0.08, "rates": {"100 °C": {"prefactor_THz": 64.0, "log10_of_the_rate_per_second": {"r²SCAN": -15.1, "HSE06": -17.0, "DD-PBE0": -17.9, "HISS": -21.4}, "range_in_decades": 6.4}, "250 °C": {"prefactor_THz": 46.0, "log10_of_the_rate_per_second": {"r²SCAN": -6.9, "HSE06": -8.3, "DD-PBE0": -9.0, "HISS": -11.5}, "range_in_decades": 4.5}, "400 °C": {"prefactor_THz": 39.0, "log10_of_the_rate_per_second": {"r²SCAN": -2.4, "HSE06": -3.5, "DD-PBE0": -4.0, "HISS": -5.9}, "range_in_decades": 3.5}}}], "notes": ["At the start, relaxing in HSE06 led to another structure, with a move of 1.2 Å, so that has no value."]}, {"charge": "0", "start": {"vacant_O_site_in_the_perfect_film": {"its_metals_(and_how_many_O_each_has)": "Ga at 1.79 Å (4 O), Zn at 1.90 Å (4 O), Zn at 2.00 Å (4 O)", "Bader_charge_e": -1.3, "electron's_potential_energy_over_the_mean_at_O_eV": 0.17}, "trapped_electrons": {"of_the_highest_filled_level": "Ga with 3 O has 21% (and gains 0.71 e), Zn with 3 O has 18% (and gains 0.42 e)", "closest_of_those_metals": "Ga–Zn at 2.45 Å, against 3.09 in the perfect film"}}, "search": "14 relaxations at neighbouring places, 19 NEBs and 21 saddles", "ionising": "It can give electrons to the conduction band. That way is lower than any hop that was found at this charge, so in r²SCAN it would probably ionise first.", "hops": [{"hop": "the vacancy moves", "saddles_on_the_way": 2, "film's_change": {"furthest_move": "O by 2.72 Å", "move_over_0.5_Å": "2 O and 1 Zn", "bonds_broken": "1 Ga–O and 5 Zn–O", "bonds_made": "1 Ga–O and 4 Zn–O"}, "saddle": {"its_unstable_mode_moves_most": "O", "moving_O's_metals": "Ga at 1.93 Å (4 O), Zn at 2.05 Å (4 O), Zn at 2.07 Å (4 O), Zn at 2.35 Å (4 O)", "atoms_within_3.5_Å_of_the_moving_O_xyz": "O 0.00 0.00 0.00; Ga 0.05 -0.15 -1.93; Zn -0.90 -1.34 1.26; Zn 0.46 2.02 0.07; Zn -2.04 1.14 0.28; Ga 1.38 0.48 1.95; O -0.47 1.69 -1.96; O 1.93 -0.15 -2.07; O -2.31 -0.11 1.68; O 0.15 -0.62 2.81; Zn -0.22 -2.75 -1.18; O 2.67 -0.66 1.32; O -1.25 2.88 0.54; O -0.48 -3.15 0.88; In 3.06 -1.12 -0.64; O 1.90 2.68 -0.99; O 1.78 -2.95 -0.60", "imaginary_wavenumber_cm⁻¹": 242}, "end": {"trapped_electrons": {"of_the_highest_filled_level": "Zn with 3 O has 22% (and gains 0.52 e), Ga with 3 O has 19% (and gains 0.64 e)", "closest_of_those_metals": "Zn–Ga at 2.38 Å, against 3.20 in the perfect film"}, "metals_about_the_emptied_site": "GaZn2"}, "end_over_the_start_eV": {"r²SCAN": -0.61, "HSE06": -0.63, "DD-PBE0": -0.63, "HISS": -0.65, "HSE06, relaxed": -0.63}, "barrier_eV": {"r²SCAN": 1.12, "HSE06": 1.33, "DD-PBE0": 1.43, "HISS": 1.63, "HSE06, relaxed": 1.32}, "barrier's_range_across_methods": {"eV": 0.52, "percent_of_their_mean": 38}, "zero-point_change_eV": -0.07, "rates": {"100 °C": {"prefactor_THz": 160.0, "log10_of_the_rate_per_second": {"r²SCAN": -0.9, "HSE06": -3.7, "DD-PBE0": -5.1, "HISS": -7.9, "HSE06, relaxed": -3.6}, "range_in_decades": 7.0}, "250 °C": {"prefactor_THz": 120.0, "log10_of_the_rate_per_second": {"r²SCAN": 3.3, "HSE06": 1.3, "DD-PBE0": 0.4, "HISS": -1.6, "HSE06, relaxed": 1.4}, "range_in_decades": 5.0}, "400 °C": {"prefactor_THz": 110.0, "log10_of_the_rate_per_second": {"r²SCAN": 5.7, "HSE06": 4.1, "DD-PBE0": 3.4, "HISS": 1.8, "HSE06, relaxed": 4.2}, "range_in_decades": 3.9}}, "notes": ["At the saddle, in r²SCAN, HSE06, DD-PBE0, HISS and relaxed HSE06, two electrons are unpaired, though the structure was found without spin.", "At the saddle, the program warns of unconfirmed_state in HSE06, DD-PBE0, HISS and relaxed HSE06."]}]}], "note_on_the_runs": "A run of rough relaxations has up to four, with the time of all and the steps of the longest.", "run_times": ["rough r²SCAN relaxations of a search, in our DFT code, 11 runs (153 atoms): 96 to 563 s each on 8 vCPUs (AMD EPYC, Intel Xeon).", "rough r²SCAN bands, with their saddles and descents, in our DFT code, 69 runs (153 atoms): 78 to 1,221 s each on 8 vCPUs (AMD EPYC, Intel Xeon).", "r²SCAN saddle search and single point, in our DFT code, 4 runs (153 atoms): 153 to 2,847 s each on 8 vCPUs (AMD EPYC, Intel Xeon).", "single points in HSE06, DD-PBE0, HISS, with the search for lower states, in our DFT code, 8 runs (153 atoms): 36 to 270 s each on one H100.", "HSE06 saddle search and single point, in our DFT code, 4 runs (153 atoms): 25 to 129 s each on one H100.", "r²SCAN relaxation and single point, in our DFT code, 4 runs (153 atoms): 124 to 293 s each on 8 vCPUs (AMD EPYC, Intel Xeon).", "HSE06 relaxation and single point, in our DFT code, 4 runs (153 atoms): 19 to 29 s each on one H100.", "the whole cell's rough r²SCAN force constants, by finite differences, in our DFT code, 8 runs (153 atoms): 145 to 193 s each on one H100.", "single points in r²SCAN, HSE06, DD-PBE0, HISS, with the search for lower states, in our DFT code, 4 runs (153 atoms): 38 to 81 s each on one H100."]}